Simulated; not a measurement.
{"reaction": "WF6 + Si(OH)(OSiH3)3 → W(OH)F5 + SiF(OSiH3)3", "site": "Si(OH)(OSiH3)3 stands for a lone silanol. The surface is silica.", "what": "Exchange. It breaks W–F and Si–O, and makes W–O and Si–F.", "about": "In area-selective deposition, unwanted growth often starts at a few sites or flaws of the surface that should stay bare. This is one first reaction at such a site, of a precursor, a fragment of one, an inhibitor, a co-reactant or a by-product. The second reactant is a small molecule that stands for one site of a surface, and its other groups only cap the bonds that would go on into the solid. It's free in the gas, so it lacks the solid's stiffness, crowding and neighbouring sites, and a cap that bends round and binds can set a value or a trend. Each molecule is taken as a monomer, though some dimerise, as many of Al's do. The entropies and rates are those of two free molecules, so they don't give a chance of sticking to a surface. The reaction was listed by rule, so the same pair may react faster in another way, and its molecules may never have been made. A complex may be held by a cap, and needn't be the lowest. Formulas show which atoms were joined at the start, and no multiple bonds.", "method": {"program": "PySCF 2.15.1, in Gaussian basis sets with density fitting. Elements beyond Kr have scalar-relativistic core potentials, and lighter ones no relativity.", "search": "The learned potential OrbMol-v2 searched each molecule's shapes, conformers and spins. It sought the path from random guesses with the bonds half made, and by drawing the free molecules together, and followed each saddle down on both sides. Isomers of one complex are taken to interconvert freely.", "structures": "The lowest few forms of each molecule and the lowest path's saddles were relaxed in ωB97X-D3(BJ), in def2-TZVP with def2-SVP on C and H. So were that path's intermediates, and the reactants' complex and the deepest one where the potential binds them by over 34 kJ/mol, in one whole spin. That functional also gave the harmonic vibrations (by finite differences), the dipoles, the Mayer bond orders and the Hirshfeld charges, whose free atoms are spherical, spin-restricted Hartree–Fock ones.", "energies": "Single points on those structures in def2-TZVPD, with no counterpoise correction. ωB97M-V is the main method, and each molecule has the spin that is lowest in it. Open shells are unrestricted, and so is a singlet saddle, pair's complex or molecule with a partly filled d shell, where ωB97X-D3(BJ) finds that lower. Those states were tested for stability only in that functional, from which the others start. The d⁰ molecules of Cr, Ru and Os were tested too, unless a doubt says otherwise, but are taken as open shells only where all four functionals prefer that by 8 kJ/mol or more, since exact exchange favours it. Other singlet molecules are restricted and untested. r²SCAN has no exact exchange, and usually puts barriers too low. Spin–orbit coupling is left out, but for the levels of free O, OH and halogen atoms, which are from separate first-order PBE0 runs in our DFT code.", "CCSD(T)": "On restricted Hartree–Fock orbitals with a frozen core, in def2-TZVPP, plus MP2's change on going to def2-QZVPP. It isn't extrapolated to a complete basis. Transition metals' outer s and p shells, and the d shells of Ga to Br and In to I, are correlated in these valence bases with no counterpoise correction, which overbinds their saddles and complexes (by up to 26 kJ/mol, or 39%, in a few tests in MP2).", "thermal_terms": "Ideal gases at 1 bar, of rigid rotors with unscaled harmonic vibrations, each in one conformer. The entropy of modes under about 100 cm⁻¹ is damped by Grimme's formula. All the methods share these terms.", "rates": "Transition-state theory from the free reactants over each saddle, with Eckart's tunnelling. That is in series with their meeting, as hard spheres 5 Å across, and with the products' parting, by detailed balance with such a meeting (or for a single product, with its falling apart at kT/h). They're forward rates, in the limit of high pressure, with any complex in a steady state. An error of 10 kJ/mol changes one eightfold at 300 °C. The shared entropies' error can be tenfold too, and isn't in the spread."}, "known_errors": ["Against measurements on small molecules, ωB97M-V missed three of our five marks. Its reaction enthalpies are off by 7 kJ/mol on average (8%) in 27 cases with no transition metal, which passed, and by 20 (24%) in 14 with one, which missed. Its 16 rates of abstraction are off threefold on average, which passed. Its 12 other rates are off twentyfold, and their changes between like cases by 106%, which missed. The worst are its only two of transition metals: Ti(NMe2)4 with NH3 is ten million times too slow, for no known reason, and Fe(CO)4 with H2, which changes spin, 20,000 times too fast. Its 20 activation energies are off by 7 kJ/mol (42%), which missed. In that order CCSD(T), which lacks that Ti case, is off by 6%, 16%, elevenfold, eightfold and 21%. Four more cases have no calculated rate. Nearly all the rates are of silanes and germanes, and none is of Mo, W, Ru, Rh or Ir, nor of an exchange between centres, a silylation, an addition to an oxo or a transfer of O.", "In 47 random cases with a rate, most of them small, a separate search from other random starts gave one over ten times higher in 1 (2%), by 300,000 times, and over ten times lower in 2.", "DFT refines only the potential's lowest saddle for a stage, unless that fails. ", "No site's model was checked against a measurement on a surface. So a small difference between two sites may be chance."], "molecules": {"WF6": {"spin": "singlet", "reacting_bonds": ["W–F 1.84 Å, order 1.09"], "charges_e": ["W +0.99"], "dipole_D": 0.0, "symmetry_number": 24}, "Si(OH)(OSiH3)3": {"spin": "singlet", "reacting_bonds": ["Si–O 1.63 Å, order 1.34"], "charges_e": ["Si +0.61"], "dipole_D": 0.85, "symmetry_number": 1}, "W(OH)F5": {"spin": "singlet", "reacting_bonds": ["W–O 1.83 Å, order 1.27"], "charges_e": ["W +0.96"], "dipole_D": 3.61, "symmetry_number": 1}, "SiF(OSiH3)3": {"spin": "singlet", "reacting_bonds": ["Si–F 1.58 Å, order 1.22"], "charges_e": ["Si +0.63"], "dipole_D": 2.32, "symmetry_number": 3}}, "reaction_enthalpy_at_298_K_kJ_mol": {"ωB97M-V": -21.4, "PW6B95-D3(BJ)": -27.3, "PBE0-D3(BJ)": -23.0, "r²SCAN-D4": -18.7, "CCSD(T)": -25.9, "range": "8.6 kJ/mol, 37% of their mean size", "signs": "agree"}, "of_which_zero_point_kJ_mol": -2.2, "reaction_entropy_at_298_K_J_mol_K": 19.2, "ωB97M-V_reaction_free_energy_at_1_bar_kJ_mol": {"100 °C": -28.5, "200 °C": -30.3, "300 °C": -32.2, "400 °C": -34.0}, "paths": [{"whole_spin": "singlet", "tries": 200, "path": "The lowest found. A lower one may exist.", "stages": [{"saddle_between": "the reactants' complex and the products' complex, by descents in DFT", "imaginary_mode_cm-1": "42i", "enthalpy_over_the_free_reactants_at_298_K_kJ_mol": {"ωB97M-V": 52.7, "PW6B95-D3(BJ)": 47.6, "PBE0-D3(BJ)": 60.5, "r²SCAN-D4": 53.1, "range": "12.9 kJ/mol, 24% of their mean size", "signs": "agree"}, "of_which_zero_point_kJ_mol": 8.4, "entropy_at_298_K_J_mol_K": -215.7, "parting": ["W–F 2.14 Å, order 0.43", "Si–O 1.87 Å, order 0.66"], "forming": ["W–O 2.02 Å, order 0.73", "Si–F 1.79 Å, order 0.63"], "charge_on_the_first_reactants_atoms_e": 0.0, "structure_Å": "W 0.00 0.00 0.00; F -1.48 -1.08 0.15; F -0.54 0.33 1.73; F -0.99 1.42 -0.62; F 1.23 1.54 0.82; F 1.27 -1.12 0.70; F 0.00 -1.00 -1.58; O 1.46 0.77 -1.17; H 1.77 0.31 -1.96; Si 2.40 2.17 -0.38; O 3.18 2.94 0.85; Si 2.87 4.32 1.69; H 3.71 4.30 2.92; H 3.23 5.51 0.87; H 1.44 4.40 2.06; O 3.72 1.56 -1.14; Si 5.31 1.94 -0.87; H 6.08 1.26 -1.94; H 5.53 3.40 -0.97; H 5.76 1.44 0.45; O 1.60 3.35 -1.15; Si 0.65 3.71 -2.44; H -0.66 4.20 -1.95; H 1.32 4.75 -3.24; H 0.45 2.50 -3.27"}], "lowest_complexes_found": [{"what": "the products' complex", "enthalpy_over_the_free_reactants_at_298_K_kJ_mol": {"ωB97M-V": -66.1, "PW6B95-D3(BJ)": -74.7, "PBE0-D3(BJ)": -69.3, "r²SCAN-D4": -64.1, "range": "10.6 kJ/mol, 15% of their mean size", "signs": "agree"}, "entropy_at_298_K_J_mol_K": -184.1, "parting": ["W–F 5.95 Å, order 0.00", "Si–O 3.53 Å, order 0.00"], "forming": ["W–O 1.81 Å, order 1.39", "Si–F 1.59 Å, order 1.22"], "charge_on_the_first_reactants_atoms_e": -0.14}]}], "rates": {"°C": [100, 200, 300, 400], "log10_rate_constant_cm3_per_molecule_and_s": {"ωB97M-V": [-25.1, -23.4, -22.2, -21.4], "PW6B95-D3(BJ)": [-24.4, -22.8, -21.7, -21.0], "PBE0-D3(BJ)": [-26.2, -24.2, -22.9, -22.0], "r²SCAN-D4": [-25.1, -23.4, -22.2, -21.4], "range": [1.8, 1.4, 1.2, 1.0]}, "ωB97M-V_log10_chance_per_collision": [-15.4, -13.7, -12.6, -11.8], "ωB97M-V_limited_at_300_°C_by": "a saddle", "ωB97M-V_tunnelling_factor_at_the_highest_saddle": [1.0, 1.0, 1.0, 1.0]}, "doubts": ["Some of these results are doubtful; see the notes after them."], "notes_on_the_results": {"doubts": ["DFT didn't confirm the potential's lowest saddle for a stage of the singlet path, so the one given is from its next, which was up to 39 kJ/mol higher."]}, "run_times": ["search over shapes, conformers and spins, with the learned potential OrbMol-v2, 4 runs (7 to 18 atoms): 21 to 70 s each on 4 vCPUs (AMD EPYC, Intel Xeon).", "ωB97X-D3(BJ) relaxations and vibrations, and single points in four functionals, in PySCF, 2 runs (7 to 8 atoms): 278 to 607 s each on 8 vCPUs (AMD EPYC, Intel Xeon).", "ωB97X-D3(BJ) relaxations and vibrations, and single points in four functionals, in PySCF, 2 runs (17 to 18 atoms): 841 to 857 s each on 16 vCPUs (AMD EPYC).", "search for a reaction's path, with the learned potential OrbMol-v2, 2 runs (25 atoms): 1,473 to 1,615 s each on 16 vCPUs (AMD EPYC).", "ωB97X-D3(BJ) saddle search and vibrations, and single points in four functionals, in PySCF (25 atoms): 30,216 s on 32 vCPUs (AMD EPYC).", "ωB97X-D3(BJ) relaxation of a complex, its vibrations, and single points in four functionals, in PySCF (25 atoms): 5,934 s on 32 vCPUs (AMD EPYC).", "CCSD(T) in a triple-zeta basis, and MP2 in that and a quadruple-zeta one, in PySCF, 2 runs (7 to 8 atoms): 630 to 960 s each on 16 vCPUs (AMD EPYC, Intel Xeon).", "CCSD(T) in a triple-zeta basis, and MP2 in that and a quadruple-zeta one, in PySCF, 2 runs (17 to 18 atoms): 2,596 to 2,773 s each on 32 vCPUs (AMD EPYC, Intel Xeon)."]}